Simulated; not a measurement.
{"material": "amorphous Ge₃₁As₁₄Si₁₄Se₃₂.₈S₈.₂", "family": "chalcogenide glasses", "design": {"Ge": 31, "As": 14, "Sb": 0, "Si": 14, "Ga": 0, "chalcogens": {"Se": 80, "S": 20}}, "nominal_atomic_percent": {"Ge": 31, "As": 14, "Si": 14, "Se": 32.8, "S": 8.2}, "method": "One small cell of this glass, which a learned potential quenched from the melt. r²SCAN-D3 in the DFT code relaxed the atoms without spin, in a cell whose volume the potential had set, and HSE06 was run on the result. A gap lies between a cell's highest filled and lowest empty levels at Γ. The gap without tail states leaves about four orbitals per hundred atoms out of each band. The formation energy is from the elements' crystals, with no correction. The quench is many orders of magnitude faster than any real melt's, and the glass has no hydrogen or pores, so a deposited film may be denser or lighter. This composition may crystallise or unmix when it is really melted. In tests r²SCAN-D3 lowered the potential's resting cells by 20 to 75 meV/atom, so the potential's structures are approximate.", "check_against_measurements": "None of these values has been checked against measurements.", "atoms_in_the_cell": {"As": 10, "Ge": 24, "S": 6, "Se": 25, "Si": 11}, "shows_crystalline_order": false, "formation_energy_ev_per_atom": -0.15, "r2scan_gap_ev": 0.46, "r2scan_gap_without_tail_states_ev": 1.673, "hse06_gap_ev": 0.685, "hse06_gap_without_tail_states_ev": 2.085, "relaxation": {"converged": true, "steps": 11, "energy_change_ev": -1.385, "largest_force_left_ev_per_angstrom": 0.024}, "structure_from_the_learned_potential": {"cubic_cell_side_angstrom": 12.717, "positions_angstrom": {"As": [[1.958, 3.361, 11.909], [0.105, 3.229, 10.307], [4.936, 11.557, 6.441], [3.011, 4.528, 7.064], [12.385, 3.139, 6.521], [10.605, 2.3, 12.449], [1.263, 11.633, 8.355], [9.584, 4.454, 11.726], [3.936, 11.256, 4.171], [1.617, 7.213, 0.196]], "Ge": [[2.298, 9.294, 1.702], [1.043, 3.408, 1.507], [2.355, 2.651, 3.487], [4.567, 8.359, 2.682], [3.558, 5.553, 12.064], [8.495, 12.189, 6.725], [4.732, 3.04, 6.053], [9.974, 4.612, 2.689], [9.773, 5.757, 4.876], [7.209, 5.708, 5.054], [8.448, 8.936, 8.845], [3.658, 0.881, 6.503], [3.175, 10.264, 7.584], [1.905, 11.936, 1.73], [11.436, 2.716, 2.005], [11.461, 5.439, 6.712], [2.24, 0.365, 4.425], [9.751, 6.164, 0.792], [5.948, 5.793, 9.416], [2.482, 9.587, 5.245], [1.483, 4.154, 5.181], [4.302, 8.804, 9.406], [1.232, 6.638, 4.563], [11.599, 0.648, 3.532]], "S": [[7.248, 11.064, 8.853], [7.581, 0.271, 1.537], [0.212, 12.562, 5.257], [3.807, 0.922, 10.077], [7.712, 7.165, 0.942], [10.104, 10.492, 6.396]], "Se": [[6.902, 3.867, 6.651], [10.815, 8.241, 0.212], [7.494, 10.483, 3.81], [7.631, 3.875, 2.43], [3.441, 9.934, 11.374], [0.531, 5.769, 1.762], [9.397, 1.048, 4.555], [6.537, 8.07, 10.328], [0.01, 8.947, 9.882], [0.686, 9.104, 3.589], [4.525, 5.943, 1.949], [5.923, 4.474, 11.75], [0.671, 12.335, 11.931], [3.648, 7.482, 4.926], [10.889, 11.429, 2.276], [0.398, 7.149, 6.784], [9.613, 11.479, 11.626], [3.842, 0.403, 0.837], [10.28, 5.883, 8.747], [4.702, 2.98, 3.654], [7.344, 8.114, 6.636], [9.952, 0.645, 8.324], [3.457, 6.486, 9.66], [10.167, 7.962, 4.008], [7.369, 1.375, 10.904]], "Si": [[12.387, 7.385, 11.556], [8.8, 0.705, 12.542], [8.804, 9.272, 5.282], [8.571, 12.448, 9.842], [6.578, 5.418, 1.047], [2.37, 1.02, 8.484], [1.458, 10.643, 10.511], [8.872, 12.136, 3.021], [11.552, 5.294, 10.596], [2.542, 1.04, 11.814], [1.353, 3.169, 8.229]]}}, "structure_relaxed_by_dft": {"cubic_cell_side_angstrom": 12.717, "positions_angstrom": {"As": [[2.01, 3.291, 11.957], [0.228, 3.278, 10.261], [4.93, 11.387, 6.189], [2.95, 4.459, 6.979], [12.286, 3.122, 6.585], [10.744, 2.214, 12.677], [1.229, 11.53, 8.228], [9.825, 4.418, 11.938], [3.831, 11.16, 3.962], [1.787, 7.284, 0.039]], "Ge": [[2.242, 9.253, 1.626], [1.11, 3.512, 1.517], [2.368, 2.679, 3.48], [4.509, 8.28, 2.686], [3.817, 5.464, 11.96], [8.376, 12.396, 6.694], [4.701, 2.952, 6.107], [10.06, 4.657, 3.048], [9.661, 5.736, 5.26], [7.101, 5.442, 5.08], [8.412, 9.238, 8.729], [3.705, 0.757, 6.496], [3.091, 10.136, 7.356], [1.665, 11.852, 1.515], [11.548, 2.807, 2.177], [11.496, 5.444, 6.942], [2.289, 0.422, 4.471], [9.858, 6.081, 1.044], [6.399, 6.023, 9.593], [2.3, 9.531, 5.0], [1.342, 4.114, 5.168], [4.272, 8.775, 9.346], [0.964, 6.635, 4.598], [11.583, 0.671, 3.479]], "S": [[7.209, 11.343, 8.826], [7.474, 0.261, 1.477], [0.188, 12.652, 5.133], [3.842, 0.869, 10.034], [7.807, 7.124, 1.134], [9.913, 10.59, 6.447]], "Se": [[6.912, 3.607, 6.696], [10.833, 8.131, 0.341], [7.5, 10.427, 3.674], [7.695, 3.859, 2.642], [3.22, 9.77, 11.312], [0.667, 5.871, 1.707], [9.403, 1.071, 4.445], [6.501, 8.434, 10.378], [12.358, 9.095, 10.012], [0.535, 9.277, 3.381], [4.498, 5.845, 1.787], [6.271, 4.471, 11.829], [0.665, 12.406, 11.754], [3.461, 7.384, 4.793], [10.84, 11.568, 2.107], [0.412, 7.159, 6.98], [9.697, 11.601, 11.588], [3.806, 0.318, 0.863], [10.205, 5.613, 8.949], [4.703, 3.058, 3.722], [7.181, 8.293, 6.688], [10.014, 0.741, 8.257], [3.894, 6.392, 9.341], [10.07, 7.853, 4.209], [7.499, 1.528, 10.903]], "Si": [[12.436, 7.425, 11.61], [8.816, 0.761, 12.595], [8.714, 9.297, 5.313], [8.649, 12.599, 9.814], [6.654, 5.394, 1.181], [2.37, 0.886, 8.442], [1.313, 10.598, 10.384], [8.794, 12.142, 2.936], [11.679, 5.294, 10.69], [2.653, 0.987, 11.794], [1.378, 3.055, 8.156]]}}, "run_times": ["a learned potential's quench at 0.5 K/ps in LAMMPS, 4 melts to a run, 4 runs (399 to 400 atoms): 8,954 to 9,007 s each on 4 vCPUs (AMD EPYC).", "a learned potential's quench of 6 small cells in LAMMPS (82 atoms): 192 s on 4 vCPUs (Intel Xeon).", "r²SCAN-D3 relaxation, 6 runs (76 to 82 atoms): 115 to 324 s each on 16 vCPUs (AMD EPYC, Intel Xeon).", "r²SCAN-D3 single point, 6 runs (76 to 82 atoms): 9 to 24 s each on 16 vCPUs (AMD EPYC, Intel Xeon).", "HSE06 single point, 6 runs (76 to 82 atoms): 29 to 40 s each on 16 vCPUs (AMD EPYC, Intel Xeon)."]}